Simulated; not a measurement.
{"material": "Pmn2₁ Cu₂MgSiSe₄(010) on Imma SiB₃(110)", "family": "junctions of semiconductors and insulators", "design": {"substrate": "SiB3", "film": "Cu2MgSiSe4", "fit": 1}, "method": "One abrupt interface between two stoichiometric slabs in vacuum, at 0 K, with the film strained to the substrate. Indices are on the axes of each space group's standard setting. Each crystal was relaxed beforehand in r²SCAN+rVV10 in VASP. The learned potential PET-MAD ranked its faces and endings, and with D3 chose the arrangement, and but for magnetic metals and some other magnets set the film's thinning and inner displacements and each slab's far face, which DFT holds as they are. r²SCAN+rVV10 in our DFT code (PAW, 480 eV, dipole correction) relaxed up to 6 Å on each side of the interface, and the same atoms of each slab alone, for up to three pairs of endings. The values are those of the pair with the highest work of separation less the cost of its two cuts, which is the potential's less what the bare slabs gain in DFT. Band edges are those of the unstrained bulk crystals in HSE06, plus any spin–orbit shift from r²SCAN in VASP, lined up by the atoms' potentials in each slab's middle, and followed to the interface along any field there.", "check_against_measurements": {"summary": "The valence offsets were compared with published measurements on 103 pairs, whatever face was measured, and the conduction offsets on 40, many of them derived from measured gaps. They were 0.91 and 0.93 eV off (root mean square). Half of the valence offsets were within 0.38 eV, but 19 missed by over 1 eV, and the worst by 3.9 eV. Sorted afterwards, those with a face that is said to be made neutral by a partly filled plane, or with a warning of a field, did no better than predicting no change, and those with a gap of over 6 eV were about 1.2 eV off. The work and the dipole are unchecked. About a fifth of the library was added after this comparison: most of its magnets, ordered alloys and semimetals, every crystal of over 24 atoms, and those with Pr, Nd or a noble gas.", "properties": {"valence offset": {"bar": "missed, with a mean error in a change of 0.92 eV, against a bar of 0.35 and 1.76 for predicting no change", "least_change_taken_as_resolved": "0.95 eV"}, "conduction offset": {"bar": "missed, with a mean error in a change of 0.70 eV, against a bar of 0.35 and 1.42 for predicting no change", "least_change_taken_as_resolved": "0.95 eV"}}}, "known_limit": "Our DFT code often warns that a k-mesh, which is shifted off Γ, lacks the crystal's symmetry. For 107 bulk crystals with that warning, the HSE06 gaps were within 0.1 eV of VASP's. Its effect on the slabs is untested.", "warnings": ["Only those faces of SiB₃ that have small cells were tried, so it may have one of lower energy.", "Nothing tests how far the two crystals would react in time, or whether this interface could be grown. Other faces, endings or oxygen contents can give very different values."], "caution": "Some of these results are doubtful; see the notes after them.", "substrate": {"formula": "SiB3", "space_group": "Imma", "lattice_lengths_A": [8.352, 12.542, 6.2], "face": "(110)", "cells_in_the_ending": 1, "outer_planes_before_relaxing": "B, SiB₂ at 0.4 Å, B₂ at 1.1 Å, Si₂B₂ at 1.6 Å", "on_the_relaxed_bare_face": "each element's outermost atom lies at a depth of 0.0 Å for B and 0.7 Å for Si", "hse06_gap_eV": 2.19, "r2scan_rvv10_gap_without_spin_orbit_coupling_eV": 1.53, "spin_orbit_coupling_included": false, "bare_ionisation_energy_eV": 5.45, "bare_electron_affinity_eV": 3.26}, "film": {"formula": "Cu2MgSiSe4", "space_group": "Pmn2_1", "lattice_lengths_A": [7.916, 6.763, 6.495], "face": "(010)", "cells_in_the_ending": 1, "outer_planes_before_relaxing": "Cu₂Se₂, MgSiSe at 1.1 Å, Se at 1.3 Å", "on_the_relaxed_bare_face": "each element's outermost atom lies at a depth of 0.0 Å for Se, 1.0 Å for Cu, 1.2 Å for Si and 1.6 Å for Mg", "note": "The lattice lengths are the unstrained crystal's, and the bare levels the strained film's.", "hse06_gap_eV": 2.12, "r2scan_rvv10_gap_without_spin_orbit_coupling_eV": 1.35, "spin_orbit_coupling_included": true, "bare_ionisation_energy_eV": 5.62, "bare_electron_affinity_eV": 3.5}, "fit": "2 cells of Cu₂MgSiSe₄(010) on 2 of SiB₃(110), with [001] along [001], in 93.4 Å² and 352 atoms; the film is strained by −4.5% and −4.8% in the plane and +4.9% along its normal", "values": {"valence_offset_eV": 0.08, "conduction_offset_eV": 0.01, "work_of_separation_J_per_m2": 1.19, "shortest_distance_across_A": 2.02, "interface_dipole_eV": 0.24, "alignment": "between types I and II, as the two conduction edges are nearly level"}, "standard_errors": {}, "definitions": {"valence_offset_eV": "The film's valence edge less the substrate's.", "conduction_offset_eV": "The film's conduction edge less the substrate's.", "work_of_separation_J_per_m2": "The energy to part the interface into two relaxed slabs, with the film still strained.", "shortest_distance_across_A": "The shortest distance between an atom of the substrate and one of the film.", "interface_dipole_eV": "How far joining raises the film's levels against the substrate's, from where a common vacuum level puts them."}, "search": ["the learned potential PET-MAD, with D3's dispersion, relaxed 32 placings, and has a work of separation of 1.44 J/m² for this one", "SiB₃ ends, before relaxing and in one cell of its face, in B, SiB₂ at 0.4 Å, B₂ at 1.1 Å, Si₂B₂ at 1.6 Å", "Cu₂MgSiSe₄ ends, before relaxing and in one cell of its face, in Cu₂Se₂, MgSiSe at 1.1 Å, Se at 1.3 Å"], "other_endings": [], "bonding": "shortest distance across 2.02 Å (Cu–B, the film's atom first); contacts within 1.17 times their covalent radii and 0.7 Å of both atoms' shortest: Cu–B 6.4 per nm² at 2.02–2.41 Å, Se–B 2.1 per nm² at 2.06 Å, Cu–Si 3.2 per nm² at 2.34–2.61 Å, Se–Si 2.1 per nm² at 2.48–2.53 Å", "structure": {"cell_A": [[6.2, 0.0, 0.0], [0.0, 15.069, 0.0], [0.0, 0.0, 64.8]], "symbols": "B B B Si B B Si B B Si B B Si B B B B B B Si B B Si B B Si B B Si B B B B B B Si B B Si B B Si B B Si B B B B B B Si B B Si B B Si B B Si B B B B B B Si B B Si B B Si B B Si B B B B B B Si B B Si B B Si B B Si B B B B B B Si B B Si B B Si B B Si B B B B B B Si B B Si B B Si B B Si B B B B B B Si B B Si B B Si B B Si B B B B B B Si B B Si B B Si B B Si B B B B B B Si B B Si B B Si B B Si B B B B B B Si B B Si B B Si B B Si B B B B B B Si B B Si B B Si B B Si B B B B B B Si B B Si B B Si B B Si B B B Se Se Cu Cu Se Si Mg Se Se Mg Si Se Cu Cu Se Se Se Se Cu Cu Se Si Mg Se Se Mg Si Se Cu Cu Se Se Se Se Cu Cu Se Si Mg Se Se Mg Si Se Cu Cu Se Se Se Se Cu Cu Se Si Mg Se Se Mg Si Se Cu Cu Se Se Se Se Cu Cu Se Si Mg Se Se Mg Si Se Cu Cu Se Se Se Se Cu Cu Se Si Mg Se Se Mg Si Se Cu Cu Se Se Se Se Cu Cu Se Si Mg Se Se Mg Si Se Cu Cu Se Se Se Se Cu Cu Se Si Mg Se Se Mg Si Se Cu Cu Se Se", "substrate_atoms": 224, "positions_from_the_learned_potential_A": [[3.1, 1.93, 6.62], [3.94, 0.56, 6.85], [2.32, 0.53, 6.86], [0.01, 3.08, 7.19], [4.57, 2.04, 7.45], [1.64, 1.99, 7.49], [2.72, 4.94, 8.07], [3.12, 2.97, 8.0], [0.04, 7.03, 7.97], [0.41, 5.08, 8.16], [4.59, 0.47, 8.44], [1.71, 0.42, 8.47], [3.15, 7.03, 8.91], [4.1, 2.02, 9.19], [2.15, 1.99, 9.22], [3.15, 0.52, 9.5], [0.04, 4.18, 9.97], [5.25, 2.71, 10.27], [0.98, 2.67, 10.3], [3.11, 5.14, 10.49], [4.82, 4.28, 10.99], [1.42, 4.22, 11.04], [0.41, 7.19, 11.34], [0.02, 5.19, 11.49], [6.19, 1.8, 11.51], [2.72, 7.33, 11.62], [4.78, 2.77, 11.98], [1.39, 2.72, 12.02], [3.08, 1.88, 12.57], [5.24, 4.32, 12.71], [0.96, 4.29, 12.73], [6.18, 2.83, 13.05], [3.08, 6.47, 13.42], [4.06, 5.02, 13.75], [2.14, 4.98, 13.77], [6.18, 7.42, 13.9], [4.49, 6.59, 14.46], [1.68, 6.53, 14.49], [5.81, 1.96, 14.85], [3.08, 7.5, 14.96], [3.12, 4.12, 14.99], [3.49, 2.13, 15.1], [4.52, 5.09, 15.46], [1.71, 5.03, 15.49], [0.02, 4.2, 16.05], [4.06, 6.64, 16.18], [2.14, 6.6, 16.2], [3.12, 5.15, 16.53], [3.12, 1.25, 16.9], [5.24, 7.33, 17.22], [0.96, 7.3, 17.24], [0.02, 2.2, 17.38], [1.71, 1.37, 17.93], [4.52, 1.31, 17.97], [3.49, 4.27, 18.32], [3.12, 2.28, 18.44], [6.18, 6.43, 18.46], [5.81, 4.44, 18.58], [4.78, 7.4, 18.93], [1.39, 7.35, 18.97], [3.08, 6.51, 19.53], [2.14, 1.42, 19.66], [4.06, 1.38, 19.68], [6.18, 7.46, 20.01], [6.18, 3.57, 20.37], [0.96, 2.11, 20.7], [5.24, 2.08, 20.72], [3.08, 4.52, 20.85], [1.39, 3.68, 21.41], [4.78, 3.63, 21.45], [5.81, 6.59, 21.8], [6.18, 4.6, 21.91], [0.02, 1.21, 21.94], [3.49, 6.76, 22.05], [1.42, 2.18, 22.41], [4.81, 2.13, 22.44], [3.12, 1.29, 23.0], [0.96, 3.73, 23.13], [5.24, 3.7, 23.16], [0.02, 2.24, 23.48], [3.12, 5.88, 23.85], [2.14, 4.43, 24.17], [4.06, 4.39, 24.2], [0.02, 6.83, 24.33], [1.71, 6.0, 24.89], [4.52, 5.95, 24.93], [0.37, 1.39, 25.28], [3.12, 6.92, 25.41], [3.09, 3.53, 25.4], [2.69, 1.53, 25.54], [1.69, 4.49, 25.86], [4.49, 4.44, 25.91], [0.0, 3.58, 26.47], [2.14, 6.03, 26.61], [4.07, 6.0, 26.66], [3.08, 4.51, 26.91], [3.01, 0.66, 27.35], [0.99, 6.7, 27.68], [5.27, 6.7, 27.75], [6.1, 1.68, 27.95], [4.41, 0.77, 28.42], [1.58, 0.71, 28.38], [2.77, 3.68, 28.71], [2.99, 1.69, 28.85], [0.08, 5.82, 28.97], [0.45, 3.8, 28.98], [1.53, 6.78, 29.4], [4.9, 6.74, 29.49], [3.24, 5.7, 29.82], [3.77, 0.77, 30.1], [2.04, 0.79, 30.07], [0.18, 6.8, 30.49], [0.0, 9.46, 6.62], [0.84, 8.09, 6.85], [5.42, 8.06, 6.86], [3.11, 10.61, 7.19], [1.47, 9.58, 7.45], [4.74, 9.53, 7.49], [5.82, 12.47, 8.07], [0.02, 10.51, 8.0], [3.14, 14.56, 7.97], [3.51, 12.61, 8.16], [1.49, 8.0, 8.44], [4.81, 7.96, 8.47], [0.05, 14.57, 8.91], [1.0, 9.56, 9.19], [5.25, 9.53, 9.22], [0.05, 8.05, 9.5], [3.14, 11.72, 9.97], [2.15, 10.24, 10.27], [4.08, 10.2, 10.3], [0.01, 12.68, 10.49], [1.72, 11.81, 10.99], [4.52, 11.75, 11.04], [3.51, 14.72, 11.34], [3.12, 12.73, 11.49], [3.09, 9.33, 11.51], [5.82, 14.86, 11.62], [1.68, 10.31, 11.98], [4.49, 10.25, 12.02], [6.18, 9.41, 12.57], [2.14, 11.86, 12.71], [4.06, 11.82, 12.73], [3.08, 10.37, 13.05], [6.18, 14.01, 13.42], [0.96, 12.55, 13.75], [5.24, 12.52, 13.77], [3.08, 14.96, 13.9], [1.39, 14.12, 14.46], [4.78, 14.07, 14.49], [2.71, 9.49, 14.85], [6.18, 15.03, 14.96], [0.02, 11.65, 14.99], [0.39, 9.66, 15.1], [1.42, 12.62, 15.46], [4.81, 12.57, 15.49], [3.12, 11.73, 16.05], [0.96, 14.17, 16.18], [5.24, 14.14, 16.2], [0.02, 12.68, 16.53], [0.02, 8.79, 16.9], [2.14, 14.86, 17.22], [4.06, 14.83, 17.24], [3.12, 9.74, 17.38], [4.81, 8.9, 17.93], [1.42, 8.85, 17.97], [0.39, 11.81, 18.32], [0.02, 9.81, 18.44], [3.08, 13.97, 18.46], [2.71, 11.98, 18.58], [1.68, 14.94, 18.93], [4.49, 14.88, 18.97], [6.18, 14.04, 19.53], [5.24, 8.95, 19.66], [0.96, 8.92, 19.68], [3.08, 15.0, 20.01], [3.08, 11.1, 20.37], [4.06, 9.64, 20.7], [2.14, 9.61, 20.72], [6.18, 12.05, 20.85], [4.49, 11.22, 21.41], [1.68, 11.16, 21.45], [2.71, 14.12, 21.8], [3.08, 12.13, 21.91], [3.12, 8.75, 21.94], [0.39, 14.29, 22.05], [4.52, 9.72, 22.41], [1.71, 9.66, 22.44], [0.02, 8.82, 23.0], [4.06, 11.27, 23.13], [2.14, 11.23, 23.16], [3.12, 9.78, 23.48], [0.02, 13.42, 23.85], [5.24, 11.96, 24.17], [0.96, 11.93, 24.2], [3.12, 14.37, 24.33], [4.81, 13.53, 24.89], [1.41, 13.47, 24.93], [3.48, 8.93, 25.28], [0.0, 14.45, 25.4], [6.17, 11.06, 25.4], [5.8, 9.05, 25.56], [4.76, 12.02, 25.86], [1.37, 11.96, 25.92], [3.08, 11.08, 26.47], [5.2, 13.57, 26.62], [0.92, 13.52, 26.63], [6.14, 12.04, 26.92], [6.19, 8.19, 27.38], [3.99, 14.27, 27.67], [2.05, 14.23, 27.68], [3.11, 9.19, 28.02], [1.43, 8.26, 28.37], [4.82, 8.25, 28.51], [5.8, 11.22, 28.72], [0.05, 9.23, 28.89], [3.0, 13.38, 28.92], [3.45, 11.36, 28.95], [4.41, 14.34, 29.39], [1.55, 14.29, 29.41], [6.04, 13.27, 29.8], [1.02, 8.32, 30.07], [5.49, 8.28, 30.17], [2.94, 14.37, 30.38], [1.64, 12.74, 58.18], [1.64, 8.77, 58.18], [5.79, 12.52, 57.18], [5.78, 9.0, 57.19], [4.56, 14.53, 56.99], [2.28, 14.53, 56.92], [1.98, 10.76, 56.62], [4.58, 10.76, 56.31], [1.58, 14.53, 54.7], [5.23, 14.53, 54.52], [5.36, 10.76, 54.18], [1.41, 10.76, 54.16], [2.3, 12.76, 53.24], [2.29, 8.76, 53.25], [4.63, 12.54, 53.02], [4.62, 8.99, 53.02], [1.53, 12.75, 50.95], [1.53, 8.77, 50.95], [5.39, 12.53, 50.72], [5.4, 8.99, 50.72], [4.5, 14.53, 49.79], [2.24, 14.53, 49.73], [2.12, 10.76, 49.5], [4.64, 10.76, 49.32], [1.54, 14.53, 47.55], [5.22, 14.53, 47.37], [5.34, 10.76, 47.14], [1.4, 10.76, 47.08], [2.3, 12.76, 46.15], [2.29, 8.76, 46.15], [4.63, 12.54, 45.92], [4.62, 8.99, 45.92], [1.53, 12.75, 43.85], [1.53, 8.77, 43.85], [5.39, 12.53, 43.63], [5.4, 8.99, 43.63], [4.5, 14.53, 42.69], [2.24, 14.53, 42.63], [2.12, 10.76, 42.4], [4.64, 10.76, 42.22], [1.54, 14.53, 40.45], [5.22, 14.53, 40.27], [5.34, 10.76, 40.04], [1.4, 10.76, 39.98], [2.3, 12.76, 39.05], [2.29, 8.76, 39.05], [4.63, 12.54, 38.83], [4.62, 8.99, 38.82], [1.63, 12.62, 36.64], [1.58, 8.91, 36.83], [5.48, 12.44, 36.54], [5.43, 8.9, 36.54], [4.53, 14.5, 35.8], [2.27, 14.54, 35.6], [2.28, 10.64, 35.06], [4.86, 10.69, 35.01], [1.77, 15.0, 33.44], [5.44, 14.8, 33.5], [5.64, 10.81, 32.86], [1.68, 11.02, 32.55], [2.56, 13.21, 32.02], [2.36, 9.86, 30.45], [4.93, 12.79, 31.99], [4.45, 9.14, 31.73], [1.64, 5.21, 58.18], [1.64, 1.24, 58.18], [5.79, 4.99, 57.18], [5.78, 1.46, 57.19], [4.56, 6.99, 56.99], [2.28, 6.99, 56.92], [1.98, 3.22, 56.62], [4.58, 3.23, 56.31], [1.58, 6.99, 54.7], [5.23, 7.0, 54.52], [5.36, 3.23, 54.18], [1.41, 3.23, 54.16], [2.3, 5.22, 53.24], [2.29, 1.23, 53.25], [4.63, 5.01, 53.02], [4.62, 1.45, 53.02], [1.53, 5.22, 50.95], [1.53, 1.24, 50.95], [5.39, 5.0, 50.72], [5.4, 1.45, 50.72], [4.5, 6.99, 49.79], [2.24, 6.99, 49.73], [2.12, 3.23, 49.5], [4.64, 3.23, 49.32], [1.54, 6.99, 47.55], [5.22, 7.0, 47.37], [5.34, 3.23, 47.14], [1.4, 3.23, 47.08], [2.3, 5.22, 46.15], [2.29, 1.23, 46.15], [4.63, 5.01, 45.92], [4.62, 1.45, 45.92], [1.53, 5.22, 43.85], [1.53, 1.24, 43.85], [5.39, 5.0, 43.63], [5.4, 1.45, 43.63], [4.5, 6.99, 42.69], [2.24, 6.99, 42.63], [2.12, 3.23, 42.4], [4.64, 3.23, 42.22], [1.54, 6.99, 40.45], [5.22, 7.0, 40.27], [5.34, 3.23, 40.04], [1.4, 3.23, 39.98], [2.3, 5.22, 39.05], [2.29, 1.23, 39.05], [4.63, 5.01, 38.83], [4.62, 1.45, 38.82], [1.4, 5.26, 36.77], [1.47, 1.22, 36.83], [5.26, 4.86, 36.45], [5.36, 1.59, 36.47], [4.44, 6.96, 35.61], [2.17, 7.09, 35.63], [1.64, 3.22, 35.26], [4.22, 3.17, 35.12], [1.47, 7.69, 33.58], [5.17, 7.08, 33.14], [4.79, 3.44, 32.92], [0.83, 3.67, 32.84], [1.01, 5.87, 32.06], [0.76, 2.19, 30.82], [3.57, 5.24, 32.21], [4.84, 1.48, 31.68]], "relaxed_positions_A": [[3.1, 1.93, 6.62], [3.94, 0.56, 6.85], [2.32, 0.53, 6.86], [0.01, 3.08, 7.19], [4.57, 2.04, 7.45], [1.64, 1.99, 7.49], [2.72, 4.94, 8.07], [3.12, 2.97, 8.0], [0.04, 7.03, 7.97], [0.41, 5.08, 8.16], [4.59, 0.47, 8.44], [1.71, 0.42, 8.47], [3.15, 7.03, 8.91], [4.1, 2.02, 9.19], [2.15, 1.99, 9.22], [3.15, 0.52, 9.5], [0.04, 4.18, 9.97], [5.25, 2.71, 10.27], [0.98, 2.67, 10.3], [3.11, 5.14, 10.49], [4.82, 4.28, 10.99], [1.42, 4.22, 11.04], [0.41, 7.19, 11.34], [0.02, 5.19, 11.49], [6.19, 1.8, 11.51], [2.72, 7.33, 11.62], [4.78, 2.77, 11.98], [1.39, 2.72, 12.02], [3.08, 1.88, 12.57], [5.24, 4.32, 12.71], [0.96, 4.29, 12.73], [6.18, 2.83, 13.05], [3.08, 6.47, 13.42], [4.06, 5.02, 13.75], [2.14, 4.98, 13.77], [6.18, 7.42, 13.9], [4.49, 6.59, 14.46], [1.68, 6.53, 14.49], [5.81, 1.96, 14.85], [3.08, 7.5, 14.96], [3.12, 4.12, 14.99], [3.49, 2.13, 15.1], [4.52, 5.09, 15.46], [1.71, 5.03, 15.49], [0.02, 4.2, 16.05], [4.06, 6.64, 16.18], [2.14, 6.6, 16.2], [3.12, 5.15, 16.53], [3.12, 1.25, 16.9], [5.24, 7.33, 17.22], [0.96, 7.3, 17.24], [0.02, 2.2, 17.38], [1.71, 1.37, 17.93], [4.52, 1.31, 17.97], [3.49, 4.27, 18.32], [3.12, 2.28, 18.44], [6.18, 6.43, 18.46], [5.81, 4.44, 18.58], [4.78, 7.4, 18.93], [1.39, 7.35, 18.97], [3.08, 6.51, 19.53], [2.14, 1.42, 19.66], [4.06, 1.38, 19.68], [6.18, 7.46, 20.01], [6.18, 3.57, 20.37], [0.96, 2.11, 20.7], [5.24, 2.08, 20.72], [3.08, 4.52, 20.85], [1.39, 3.68, 21.41], [4.78, 3.63, 21.45], [5.81, 6.59, 21.8], [6.18, 4.6, 21.91], [0.02, 1.21, 21.94], [3.49, 6.76, 22.05], [1.42, 2.18, 22.41], [4.81, 2.13, 22.44], [3.12, 1.29, 23.0], [0.96, 3.73, 23.13], [5.24, 3.7, 23.16], [0.02, 2.24, 23.48], [3.12, 5.88, 23.85], [2.14, 4.43, 24.17], [4.06, 4.39, 24.2], [0.02, 6.83, 24.33], [1.71, 6.0, 24.89], [4.52, 5.95, 24.93], [0.34, 1.39, 25.29], [3.12, 6.92, 25.41], [3.09, 3.53, 25.41], [2.65, 1.54, 25.57], [1.68, 4.49, 25.86], [4.5, 4.44, 25.92], [0.0, 3.57, 26.46], [2.14, 6.03, 26.62], [4.07, 6.01, 26.65], [3.08, 4.52, 26.94], [3.01, 0.66, 27.39], [1.01, 6.7, 27.72], [5.27, 6.72, 27.75], [6.1, 1.7, 28.02], [4.42, 0.77, 28.44], [1.56, 0.71, 28.45], [2.74, 3.68, 28.73], [3.01, 1.7, 28.9], [0.03, 5.79, 28.96], [0.41, 3.82, 28.94], [1.48, 6.71, 29.44], [4.81, 6.72, 29.47], [3.2, 5.65, 29.88], [3.81, 0.75, 30.12], [2.1, 0.73, 30.13], [0.06, 6.77, 30.48], [0.0, 9.46, 6.62], [0.84, 8.09, 6.85], [5.42, 8.06, 6.86], [3.11, 10.61, 7.19], [1.47, 9.58, 7.45], [4.74, 9.53, 7.49], [5.82, 12.47, 8.07], [0.02, 10.51, 8.0], [3.14, 14.56, 7.97], [3.51, 12.61, 8.16], [1.49, 8.0, 8.44], [4.81, 7.96, 8.47], [0.05, 14.57, 8.91], [1.0, 9.56, 9.19], [5.25, 9.53, 9.22], [0.05, 8.05, 9.5], [3.14, 11.72, 9.97], [2.15, 10.24, 10.27], [4.08, 10.2, 10.3], [0.01, 12.68, 10.49], [1.72, 11.81, 10.99], [4.52, 11.75, 11.04], [3.51, 14.72, 11.34], [3.12, 12.73, 11.49], [3.09, 9.33, 11.51], [5.82, 14.86, 11.62], [1.68, 10.31, 11.98], [4.49, 10.25, 12.02], [6.18, 9.41, 12.57], [2.14, 11.86, 12.71], [4.06, 11.82, 12.73], [3.08, 10.37, 13.05], [6.18, 14.01, 13.42], [0.96, 12.55, 13.75], [5.24, 12.52, 13.77], [3.08, 14.96, 13.9], [1.39, 14.12, 14.46], [4.78, 14.07, 14.49], [2.71, 9.49, 14.85], [6.18, 15.03, 14.96], [0.02, 11.65, 14.99], [0.39, 9.66, 15.1], [1.42, 12.62, 15.46], [4.81, 12.57, 15.49], [3.12, 11.73, 16.05], [0.96, 14.17, 16.18], [5.24, 14.14, 16.2], [0.02, 12.68, 16.53], [0.02, 8.79, 16.9], [2.14, 14.86, 17.22], [4.06, 14.83, 17.24], [3.12, 9.74, 17.38], [4.81, 8.9, 17.93], [1.42, 8.85, 17.97], [0.39, 11.81, 18.32], [0.02, 9.81, 18.44], [3.08, 13.97, 18.46], [2.71, 11.98, 18.58], [1.68, 14.94, 18.93], [4.49, 14.88, 18.97], [6.18, 14.04, 19.53], [5.24, 8.95, 19.66], [0.96, 8.92, 19.68], [3.08, 15.0, 20.01], [3.08, 11.1, 20.37], [4.06, 9.64, 20.7], [2.14, 9.61, 20.72], [6.18, 12.05, 20.85], [4.49, 11.22, 21.41], [1.68, 11.16, 21.45], [2.71, 14.12, 21.8], [3.08, 12.13, 21.91], [3.12, 8.75, 21.94], [0.39, 14.29, 22.05], [4.52, 9.72, 22.41], [1.71, 9.66, 22.44], [0.02, 8.82, 23.0], [4.06, 11.27, 23.13], [2.14, 11.23, 23.16], [3.12, 9.78, 23.48], [0.02, 13.42, 23.85], [5.24, 11.96, 24.17], [0.96, 11.93, 24.2], [3.12, 14.37, 24.33], [4.81, 13.53, 24.89], [1.41, 13.48, 24.94], [3.49, 8.91, 25.29], [-0.0, 14.45, 25.41], [6.17, 11.06, 25.4], [5.82, 9.06, 25.59], [4.76, 12.02, 25.86], [1.36, 11.97, 25.92], [3.08, 11.13, 26.46], [5.2, 13.57, 26.62], [0.91, 13.53, 26.64], [6.13, 12.04, 26.94], [6.22, 8.21, 27.43], [3.99, 14.28, 27.68], [2.04, 14.22, 27.71], [3.12, 9.2, 27.92], [1.47, 8.26, 28.48], [4.79, 8.26, 28.5], [5.8, 11.23, 28.76], [0.01, 9.24, 28.96], [3.02, 13.35, 28.91], [3.43, 11.35, 28.93], [4.44, 14.32, 29.4], [1.56, 14.25, 29.43], [6.05, 13.25, 29.85], [0.87, 8.19, 30.13], [5.37, 8.25, 30.18], [2.96, 14.37, 30.37], [1.69, 12.7, 58.24], [1.69, 8.73, 58.24], [5.83, 12.48, 57.24], [5.83, 8.96, 57.25], [4.6, 14.49, 57.05], [2.32, 14.49, 56.98], [2.03, 10.72, 56.68], [4.62, 10.72, 56.37], [1.63, 14.49, 54.76], [5.28, 14.49, 54.58], [5.4, 10.72, 54.24], [1.46, 10.72, 54.22], [2.34, 12.72, 53.3], [2.34, 8.73, 53.31], [4.67, 12.5, 53.08], [4.67, 8.95, 53.08], [1.57, 12.71, 51.01], [1.57, 8.73, 51.01], [5.44, 12.49, 50.78], [5.44, 8.95, 50.78], [4.55, 14.49, 49.85], [2.29, 14.49, 49.79], [2.16, 10.72, 49.56], [4.69, 10.72, 49.38], [1.59, 14.49, 47.61], [5.26, 14.49, 47.43], [5.38, 10.72, 47.2], [1.44, 10.72, 47.14], [2.34, 12.72, 46.21], [2.34, 8.73, 46.21], [4.67, 12.5, 45.98], [4.67, 8.95, 45.98], [1.57, 12.71, 43.91], [1.57, 8.73, 43.91], [5.44, 12.49, 43.69], [5.44, 8.95, 43.69], [4.55, 14.49, 42.75], [2.29, 14.49, 42.69], [2.16, 10.72, 42.46], [4.69, 10.72, 42.28], [1.59, 14.49, 40.51], [5.26, 14.49, 40.33], [5.38, 10.72, 40.1], [1.44, 10.72, 40.04], [2.34, 12.72, 39.11], [2.34, 8.73, 39.11], [4.67, 12.5, 38.89], [4.67, 8.95, 38.88], [1.66, 12.5, 36.66], [1.6, 8.84, 36.92], [5.51, 12.37, 36.59], [5.46, 8.89, 36.6], [4.55, 14.43, 35.89], [2.28, 14.47, 35.69], [2.2, 10.44, 34.97], [4.81, 10.65, 35.02], [1.8, 15.01, 33.54], [5.46, 14.78, 33.6], [5.56, 10.79, 32.86], [1.59, 10.99, 32.41], [2.5, 13.25, 32.07], [1.93, 9.99, 30.1], [4.87, 12.82, 32.03], [4.37, 9.11, 31.77], [1.69, 5.17, 58.24], [1.69, 1.2, 58.24], [5.83, 4.95, 57.24], [5.83, 1.42, 57.25], [4.6, 6.95, 57.05], [2.32, 6.95, 56.98], [2.03, 3.18, 56.68], [4.62, 3.19, 56.37], [1.63, 6.96, 54.76], [5.28, 6.96, 54.58], [5.4, 3.19, 54.24], [1.46, 3.19, 54.22], [2.34, 5.18, 53.3], [2.34, 1.19, 53.31], [4.67, 4.97, 53.08], [4.67, 1.41, 53.08], [1.57, 5.18, 51.01], [1.57, 1.2, 51.01], [5.44, 4.96, 50.78], [5.44, 1.41, 50.78], [4.55, 6.95, 49.85], [2.29, 6.95, 49.79], [2.16, 3.19, 49.56], [4.69, 3.19, 49.38], [1.59, 6.95, 47.61], [5.26, 6.96, 47.43], [5.38, 3.19, 47.2], [1.44, 3.19, 47.14], [2.34, 5.18, 46.21], [2.34, 1.19, 46.21], [4.67, 4.97, 45.98], [4.67, 1.41, 45.98], [1.57, 5.18, 43.91], [1.57, 1.2, 43.91], [5.44, 4.96, 43.69], [5.44, 1.41, 43.69], [4.55, 6.95, 42.75], [2.29, 6.95, 42.69], [2.16, 3.19, 42.46], [4.69, 3.19, 42.28], [1.59, 6.95, 40.51], [5.26, 6.96, 40.33], [5.38, 3.19, 40.1], [1.44, 3.19, 40.04], [2.34, 5.18, 39.11], [2.34, 1.19, 39.11], [4.67, 4.97, 38.89], [4.67, 1.41, 38.88], [1.5, 5.13, 36.78], [1.55, 1.21, 36.87], [5.35, 4.85, 36.53], [5.43, 1.49, 36.55], [4.52, 6.91, 35.67], [2.25, 7.02, 35.74], [1.81, 3.15, 35.16], [4.4, 3.11, 35.12], [1.57, 7.74, 33.71], [5.28, 7.11, 33.2], [4.93, 3.41, 32.9], [0.96, 3.78, 32.74], [1.18, 6.08, 32.02], [0.74, 2.22, 30.64], [3.71, 5.24, 32.27], [4.93, 1.41, 31.72]], "largest_force_eV_per_A": 0.039}, "notes_on_the_results": {"warnings": ["In the slab of Cu₂MgSiSe₄, the elements' potentials have shifted from the bulk's by amounts that differ by 0.30 eV, and their mean places its edges.", "The joined cell has rearranged, moving an atom of Cu in Cu₂MgSiSe₄ by 2.3 Å, and another search could end elsewhere.", "The crystals have begun to react or mix, and the values include that. These atoms have lost at least half of their shortest bonds to their own crystal, and are bonded to the other: 1 Cu of Cu₂MgSiSe₄ (from Se to B)."]}, "run_times": ["structure search with the learned potential PET-MAD and D3 (352 atoms): 1,167 s on 16 vCPUs (AMD EPYC).", "r²SCAN+rVV10 potentials and edges of a bulk crystal in our DFT code, 2 runs (16 to 32 atoms): 14 s each on 16 vCPUs (AMD EPYC).", "HSE06 band edges of a bulk crystal in our DFT code, 2 runs (16 to 32 atoms): 12 to 16 s each on 16 vCPUs (Intel Xeon).", "r²SCAN+rVV10 relaxation of a slab in our DFT code, 4 runs (128 to 352 atoms): 405 to 3,801 s each on 16 vCPUs (AMD EPYC).", "r²SCAN+rVV10 single point of a slab in our DFT code, 3 runs (128 to 352 atoms): 72 to 766 s each on 16 vCPUs (AMD EPYC)."]}